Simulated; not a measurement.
{"material": "P2/c MgWO₄(010) on Cmcm SnSe(010)", "family": "junctions of semiconductors and insulators", "design": {"substrate": "SnSe Cmcm", "film": "MgWO4", "fit": 1}, "method": "One abrupt interface between two stoichiometric slabs in vacuum, at 0 K, with the film strained to the substrate. Indices are on the axes of each space group's standard setting. Each crystal was relaxed beforehand in r²SCAN+rVV10 in VASP. The learned potential PET-MAD ranked its faces and endings, and with D3 chose the arrangement, and but for magnetic metals and some other magnets set the film's thinning and inner displacements and each slab's far face, which DFT holds as they are. r²SCAN+rVV10 in our DFT code (PAW, 480 eV, dipole correction) relaxed up to 6 Å on each side of the interface, and the same atoms of each slab alone, for up to three pairs of endings. The values are those of the pair with the highest work of separation less the cost of its two cuts, which is the potential's less what the bare slabs gain in DFT. Band edges are those of the unstrained bulk crystals in HSE06, plus any spin–orbit shift from r²SCAN in VASP, lined up by the atoms' potentials in each slab's middle, and followed to the interface along any field there.", "check_against_measurements": {"summary": "The valence offsets were compared with published measurements on 103 pairs, whatever face was measured, and the conduction offsets on 40, many of them derived from measured gaps. They were 0.91 and 0.93 eV off (root mean square). Half of the valence offsets were within 0.38 eV, but 19 missed by over 1 eV, and the worst by 3.9 eV. Sorted afterwards, those with a face that is said to be made neutral by a partly filled plane, or with a warning of a field, did no better than predicting no change, and those with a gap of over 6 eV were about 1.2 eV off. The work and the dipole are unchecked. About a fifth of the library was added after this comparison: most of its magnets, ordered alloys and semimetals, every crystal of over 24 atoms, and those with Pr, Nd or a noble gas.", "properties": {"valence offset": {"bar": "missed, with a mean error in a change of 0.92 eV, against a bar of 0.35 and 1.76 for predicting no change", "least_change_taken_as_resolved": "0.95 eV"}, "conduction offset": {"bar": "missed, with a mean error in a change of 0.70 eV, against a bar of 0.35 and 1.42 for predicting no change", "least_change_taken_as_resolved": "0.95 eV"}}}, "known_limit": "Our DFT code often warns that a k-mesh, which is shifted off Γ, lacks the crystal's symmetry. For 107 bulk crystals with that warning, the HSE06 gaps were within 0.1 eV of VASP's. Its effect on the slabs is untested.", "warnings": ["Nothing tests how far the two crystals would react in time, or whether this interface could be grown. Other faces, endings or oxygen contents can give very different values."], "substrate": {"formula": "SnSe", "space_group": "Cmcm", "lattice_lengths_A": [4.255, 11.738, 4.228], "face": "(010)", "cells_in_the_ending": 1, "outer_planes_before_relaxing": "SnSe, SnSe at 2.8 Å", "on_the_relaxed_bare_face": "each element's outermost atom lies at a depth of 0.0 Å for Sn and 0.2 Å for Se", "hse06_gap_eV": 0.49, "r2scan_rvv10_gap_without_spin_orbit_coupling_eV": 0.32, "spin_orbit_coupling_included": true, "bare_ionisation_energy_eV": 4.45, "bare_electron_affinity_eV": 3.96}, "film": {"formula": "MgWO4", "space_group": "P2/c", "lattice_lengths_A": [4.658, 5.651, 4.908], "face": "(010)", "cells_in_the_ending": 1, "outer_planes_before_relaxing": "MgO₂, W at 1.1 Å, O₂ at 1.5 Å, O₂ at 2.7 Å", "on_the_relaxed_bare_face": "each element's outermost atom lies at a depth of 0.0 Å for O, 0.6 Å for Mg and 1.1 Å for W", "note": "The lattice lengths are the unstrained crystal's, and the bare levels the strained film's.", "hse06_gap_eV": 4.81, "r2scan_rvv10_gap_without_spin_orbit_coupling_eV": 3.78, "spin_orbit_coupling_included": true, "bare_ionisation_energy_eV": 8.05, "bare_electron_affinity_eV": 3.24}, "fit": "4 cells of MgWO₄(010) on 5 of SnSe(010), with [100] along [10-2], in 90.0 Å² and 272 atoms; the film is strained by +1.6% and −3.2% in the plane and +0.9% along its normal", "values": {"valence_offset_eV": -3.65, "conduction_offset_eV": 0.67, "work_of_separation_J_per_m2": 0.34, "shortest_distance_across_A": 2.91, "interface_dipole_eV": -0.05, "alignment": "straddling (type I), with the lower conduction edge in SnSe and the higher valence edge in SnSe"}, "standard_errors": {}, "definitions": {"valence_offset_eV": "The film's valence edge less the substrate's.", "conduction_offset_eV": "The film's conduction edge less the substrate's.", "work_of_separation_J_per_m2": "The energy to part the interface into two relaxed slabs, with the film still strained.", "shortest_distance_across_A": "The shortest distance between an atom of the substrate and one of the film.", "interface_dipole_eV": "How far joining raises the film's levels against the substrate's, from where a common vacuum level puts them."}, "search": ["the learned potential PET-MAD, with D3's dispersion, relaxed 32 placings, and has a work of separation of 0.34 J/m² for this one", "SnSe ends, before relaxing and in one cell of its face, in SnSe, SnSe at 2.8 Å", "MgWO₄ ends, before relaxing and in one cell of its face, in MgO₂, W at 1.1 Å, O₂ at 1.5 Å, O₂ at 2.7 Å"], "other_endings": [], "bonding": "shortest distance across 2.91 Å (O–Sn, the film's atom first); contacts within 1.17 times their covalent radii and 0.7 Å of both atoms' shortest: none", "structure": {"cell_A": [[-8.457, 4.255, 0.0], [-4.228, -8.51, 0.0], [0.0, 0.0, 60.48]], "symbols": "Sn Se Se Sn Sn Se Se Sn Sn Se Se Sn Sn Se Se Sn Sn Se Se Sn Sn Se Se Sn Sn Se Se Sn Sn Se Se Sn Sn Se Se Sn Sn Se Se Sn Sn Se Se Sn Sn Se Se Sn Sn Se Se Sn Sn Se Se Sn Sn Se Se Sn Sn Se Se Sn Sn Se Se Sn Sn Se Se Sn Sn Se Se Sn Sn Se Se Sn O O Mg W O O O O W Mg O O O O Mg W O O O O W Mg O O O O Mg W O O O O W Mg O O O O Mg W O O O O W Mg O O O O Mg W O O O O W Mg O O O O Mg W O O O O W Mg O O O O Mg W O O O O W Mg O O O O Mg W O O O O W Mg O O O O Mg W O O O O W Mg O O O O Mg W O O O O W Mg O O O O Mg W O O O O W Mg O O O O Mg W O O O O W Mg O O O O Mg W O O O O W Mg O O O O Mg W O O O O W Mg O O O O Mg W O O O O W Mg O O O O Mg W O O O O W Mg O O", "substrate_atoms": 80, "positions_from_the_learned_potential_A": [[-7.54, -4.42, 7.78], [-5.26, -2.2, 8.03], [-7.38, -4.33, 10.48], [-5.44, -2.32, 10.73], [-7.4, -2.13, 13.72], [-5.29, -4.26, 13.96], [-7.4, -2.13, 16.42], [-5.29, -4.26, 16.67], [-7.4, -4.26, 19.58], [-5.29, -2.13, 19.83], [-7.4, -4.26, 22.29], [-5.29, -2.13, 22.54], [-7.14, -1.68, 25.57], [-5.04, 0.18, 25.66], [-7.16, -1.94, 28.32], [-5.07, -3.91, 28.44], [-7.54, -0.17, 7.78], [-5.26, 2.06, 8.03], [-7.38, -0.08, 10.48], [-5.44, 1.94, 10.73], [-7.4, 2.13, 13.72], [-5.29, 0.0, 13.96], [-7.4, 2.13, 16.42], [-5.29, 0.0, 16.67], [-7.4, 0.0, 19.58], [-5.29, 2.13, 19.83], [-7.4, 0.0, 22.29], [-5.29, 2.13, 22.54], [-7.15, 2.56, 25.49], [-9.27, -4.07, 25.83], [-7.17, 2.3, 28.15], [-5.02, 0.4, 28.39], [-3.31, -4.42, 7.78], [-9.49, 2.06, 8.03], [-3.16, -4.33, 10.48], [-1.21, -2.32, 10.73], [-3.17, -2.13, 13.72], [-9.51, 0.0, 13.96], [-3.17, -2.13, 16.42], [-9.51, 0.0, 16.67], [-3.17, -4.26, 19.58], [-1.06, -2.13, 19.83], [-3.17, -4.26, 22.29], [-1.06, -2.13, 22.54], [-2.94, -1.71, 25.57], [-0.82, 0.17, 25.78], [-2.94, -1.93, 28.33], [-9.27, 0.43, 28.45], [-3.31, -0.17, 7.78], [-5.26, -6.45, 8.03], [-3.16, -0.08, 10.48], [-5.44, -6.57, 10.73], [-7.4, -6.38, 13.72], [-1.06, 0.0, 13.96], [-7.4, -6.38, 16.42], [-1.06, 0.0, 16.67], [-3.17, 0.0, 19.58], [-5.29, -6.38, 19.83], [-3.17, 0.0, 22.29], [-5.29, -6.38, 22.54], [-7.15, -5.93, 25.54], [-5.04, -4.06, 25.68], [-7.13, -6.22, 28.24], [-0.81, 0.35, 28.46], [-11.76, -4.42, 7.78], [-9.49, -2.2, 8.03], [-11.61, -4.33, 10.48], [-9.67, -2.32, 10.73], [-3.17, -6.38, 13.72], [-9.51, -4.26, 13.96], [-3.17, -6.38, 16.42], [-9.51, -4.26, 16.67], [-11.63, -4.26, 19.58], [-9.51, -2.13, 19.83], [-11.63, -4.26, 22.29], [-9.51, -2.13, 22.54], [-11.38, -1.68, 25.45], [-9.28, 0.19, 25.74], [-11.39, -1.94, 28.13], [-9.31, -3.75, 28.5], [-7.84, 0.61, 52.7], [-2.19, -4.19, 52.7], [-8.18, -2.86, 52.13], [-9.24, 0.34, 51.64], [-8.97, -1.44, 51.09], [-11.63, -2.14, 51.08], [-10.56, -0.0, 49.92], [-7.91, 0.67, 49.92], [-10.29, -1.79, 49.42], [-2.89, -2.85, 48.66], [-3.24, -6.16, 48.32], [-8.89, -1.68, 48.32], [-7.84, 0.45, 46.97], [-2.18, -4.03, 46.98], [-8.18, -2.86, 46.66], [-9.24, 0.34, 45.86], [-9.0, -1.48, 45.4], [-11.59, -2.1, 45.4], [-10.53, 0.03, 44.2], [-7.94, 0.65, 44.2], [-10.3, -1.79, 43.74], [-2.89, -2.86, 42.93], [-3.23, -6.16, 42.62], [-8.9, -1.68, 42.62], [-7.84, 0.45, 41.27], [-2.18, -4.03, 41.27], [-8.18, -2.86, 40.96], [-9.24, 0.34, 40.15], [-9.0, -1.48, 39.7], [-11.59, -2.1, 39.69], [-10.53, 0.03, 38.49], [-7.94, 0.65, 38.49], [-10.3, -1.79, 38.03], [-2.89, -2.86, 37.23], [-3.23, -6.16, 36.92], [-8.9, -1.68, 36.92], [-7.84, 0.44, 35.55], [-2.19, -4.03, 35.55], [-8.19, -2.85, 35.26], [-9.24, 0.33, 34.46], [-8.99, -1.46, 33.96], [-3.17, -6.38, 33.98], [-2.13, -4.25, 32.78], [-7.9, 0.66, 32.78], [-10.35, -1.79, 32.28], [-2.86, -2.81, 31.71], [-3.3, -6.32, 31.22], [-8.96, -1.56, 31.18], [-9.96, -3.65, 52.7], [-4.3, -8.44, 52.7], [-6.07, 1.4, 52.13], [-11.36, -3.92, 51.64], [-6.85, 2.82, 51.09], [-9.52, 2.11, 51.08], [-12.68, -4.26, 49.92], [-10.03, -3.58, 49.92], [-8.18, 2.46, 49.42], [-5.01, -7.11, 48.66], [-1.13, -1.9, 48.32], [-6.77, 2.58, 48.32], [-9.96, -3.81, 46.97], [-4.29, -8.29, 46.98], [-6.07, 1.4, 46.66], [-11.35, -3.92, 45.86], [-6.89, 2.77, 45.4], [-9.47, 2.15, 45.4], [-12.65, -4.23, 44.2], [-10.06, -3.61, 44.2], [-8.18, 2.46, 43.74], [-5.01, -7.11, 42.93], [-1.12, -1.9, 42.62], [-6.78, 2.58, 42.62], [-9.96, -3.81, 41.27], [-4.29, -8.29, 41.27], [-6.07, 1.4, 40.96], [-11.35, -3.92, 40.15], [-6.89, 2.77, 39.7], [-9.47, 2.15, 39.69], [-12.65, -4.23, 38.49], [-10.06, -3.61, 38.49], [-8.18, 2.46, 38.03], [-5.01, -7.11, 37.23], [-1.12, -1.9, 36.92], [-6.78, 2.58, 36.92], [-9.94, -3.81, 35.56], [-4.3, -8.28, 35.56], [-6.07, 1.4, 35.28], [-11.35, -3.93, 34.47], [-6.86, 2.78, 33.99], [-9.5, 2.12, 33.95], [-8.45, 4.23, 32.81], [-10.04, -3.58, 32.8], [-8.15, 2.45, 32.27], [-5.05, -7.15, 31.79], [-1.07, -2.06, 31.16], [-6.74, 2.72, 31.23], [-3.61, -1.52, 52.7], [-6.41, -2.06, 52.7], [-3.96, -4.98, 52.13], [-5.01, -1.79, 51.64], [-4.74, -3.57, 51.09], [-7.4, -4.27, 51.08], [-6.34, -2.13, 49.92], [-3.69, -1.45, 49.92], [-6.07, -3.92, 49.42], [-7.12, -0.73, 48.66], [-7.47, -4.03, 48.32], [-4.66, -3.81, 48.32], [-3.61, -1.68, 46.97], [-6.4, -1.9, 46.98], [-3.95, -4.98, 46.66], [-5.01, -1.79, 45.86], [-4.77, -3.61, 45.4], [-7.36, -4.23, 45.4], [-6.3, -2.1, 44.2], [-3.72, -1.48, 44.2], [-6.07, -3.92, 43.74], [-7.12, -0.73, 42.93], [-7.46, -4.03, 42.62], [-4.67, -3.81, 42.62], [-3.61, -1.68, 41.27], [-6.4, -1.9, 41.27], [-3.95, -4.98, 40.96], [-5.01, -1.79, 40.15], [-4.77, -3.61, 39.7], [-7.36, -4.23, 39.69], [-6.3, -2.1, 38.49], [-3.72, -1.48, 38.49], [-6.07, -3.92, 38.03], [-7.12, -0.73, 37.23], [-7.46, -4.03, 36.92], [-4.67, -3.81, 36.92], [-3.6, -1.68, 35.56], [-6.42, -1.9, 35.56], [-3.95, -4.98, 35.27], [-5.01, -1.79, 34.47], [-4.75, -3.59, 33.98], [-7.39, -4.24, 33.96], [-6.34, -2.12, 32.8], [-3.69, -1.44, 32.8], [-6.04, -3.91, 32.29], [-7.18, -0.78, 31.7], [-7.43, -4.15, 31.19], [-4.65, -3.63, 31.19], [-5.73, -5.77, 52.7], [-8.53, -6.32, 52.7], [-1.84, -0.73, 52.13], [-7.13, -6.05, 51.64], [-2.62, 0.69, 51.09], [-5.29, -0.01, 51.08], [-8.45, -6.38, 49.92], [-5.8, -5.71, 49.92], [-3.95, 0.34, 49.42], [-9.24, -4.98, 48.66], [-5.36, 0.22, 48.32], [-2.54, 0.45, 48.32], [-5.73, -5.93, 46.97], [-8.52, -6.16, 46.98], [-1.84, -0.73, 46.66], [-7.12, -6.05, 45.86], [-2.66, 0.65, 45.4], [-5.25, 0.03, 45.4], [-8.42, -6.36, 44.2], [-5.83, -5.74, 44.2], [-3.95, 0.34, 43.74], [-9.24, -4.98, 42.93], [-5.35, 0.22, 42.62], [-2.56, 0.45, 42.62], [-5.73, -5.93, 41.27], [-8.52, -6.16, 41.27], [-1.84, -0.73, 40.96], [-7.12, -6.05, 40.15], [-2.66, 0.65, 39.7], [-5.25, 0.03, 39.69], [-8.42, -6.36, 38.49], [-5.83, -5.74, 38.49], [-3.95, 0.34, 38.03], [-9.24, -4.98, 37.23], [-5.35, 0.22, 36.92], [-2.56, 0.45, 36.92], [-5.72, -5.93, 35.56], [-8.53, -6.16, 35.56], [-1.83, -0.73, 35.25], [-7.13, -6.04, 34.47], [-2.63, 0.68, 33.96], [-5.27, 0.02, 33.98], [-8.46, -6.38, 32.79], [-5.79, -5.69, 32.8], [-3.99, 0.34, 32.28], [-9.21, -4.94, 31.73], [-5.39, 0.07, 31.19], [-2.6, 0.58, 31.19]], "relaxed_positions_A": [[-7.54, -4.42, 7.78], [-5.26, -2.2, 8.03], [-7.38, -4.33, 10.48], [-5.44, -2.32, 10.73], [-7.4, -2.13, 13.72], [-5.29, -4.26, 13.96], [-7.4, -2.13, 16.42], [-5.29, -4.26, 16.67], [-7.4, -4.26, 19.58], [-5.29, -2.13, 19.83], [-7.4, -4.26, 22.29], [-5.29, -2.13, 22.54], [-7.27, -1.76, 25.53], [-5.17, 0.13, 25.6], [-7.27, -1.99, 28.28], [-5.19, -3.98, 28.37], [-7.54, -0.17, 7.78], [-5.26, 2.06, 8.03], [-7.38, -0.08, 10.48], [-5.44, 1.94, 10.73], [-7.4, 2.13, 13.72], [-5.29, 0.0, 13.96], [-7.4, 2.13, 16.42], [-5.29, 0.0, 16.67], [-7.4, 0.0, 19.58], [-5.29, 2.13, 19.83], [-7.4, 0.0, 22.29], [-5.29, 2.13, 22.54], [-7.27, 2.49, 25.45], [-9.38, -4.12, 25.81], [-7.3, 2.26, 28.13], [-5.12, 0.35, 28.33], [-3.31, -4.42, 7.78], [-9.49, 2.06, 8.03], [-3.16, -4.33, 10.48], [-1.21, -2.32, 10.73], [-3.17, -2.13, 13.72], [-9.51, 0.0, 13.96], [-3.17, -2.13, 16.42], [-9.51, 0.0, 16.67], [-3.17, -4.26, 19.58], [-1.06, -2.13, 19.83], [-3.17, -4.26, 22.29], [-1.06, -2.13, 22.54], [-3.05, -1.78, 25.55], [-0.95, 0.13, 25.75], [-3.05, -1.96, 28.32], [-9.38, 0.35, 28.42], [-3.31, -0.17, 7.78], [-5.26, -6.45, 8.03], [-3.16, -0.08, 10.48], [-5.44, -6.57, 10.73], [-7.4, -6.38, 13.72], [-1.06, 0.0, 13.96], [-7.4, -6.38, 16.42], [-1.06, 0.0, 16.67], [-3.17, 0.0, 19.58], [-5.29, -6.38, 19.83], [-3.17, 0.0, 22.29], [-5.29, -6.38, 22.54], [-7.27, -6.01, 25.5], [-5.16, -4.11, 25.63], [-7.25, -6.26, 28.22], [-0.91, 0.27, 28.43], [-11.76, -4.42, 7.78], [-9.49, -2.2, 8.03], [-11.61, -4.33, 10.48], [-9.67, -2.32, 10.73], [-3.17, -6.38, 13.72], [-9.51, -4.26, 13.96], [-3.17, -6.38, 16.42], [-9.51, -4.26, 16.67], [-11.63, -4.26, 19.58], [-9.51, -2.13, 19.83], [-11.63, -4.26, 22.29], [-9.51, -2.13, 22.54], [-11.49, -1.76, 25.41], [-9.39, 0.15, 25.71], [-11.48, -1.97, 28.11], [-9.42, -3.82, 28.49], [-7.86, 0.6, 52.72], [-2.2, -4.2, 52.72], [-8.2, -2.87, 52.15], [-9.26, 0.32, 51.66], [-8.98, -1.45, 51.11], [-11.64, -2.15, 51.11], [-10.58, -0.01, 49.95], [-7.93, 0.66, 49.94], [-10.31, -1.8, 49.44], [-2.91, -2.87, 48.68], [-3.26, -6.17, 48.34], [-8.9, -1.69, 48.35], [-7.85, 0.44, 47.0], [-2.19, -4.04, 47.0], [-8.19, -2.87, 46.69], [-9.25, 0.32, 45.88], [-9.02, -1.49, 45.42], [-11.6, -2.11, 45.42], [-10.55, 0.01, 44.22], [-7.96, 0.63, 44.22], [-10.31, -1.8, 43.76], [-2.91, -2.87, 42.96], [-3.25, -6.17, 42.64], [-8.91, -1.69, 42.65], [-7.85, 0.44, 41.29], [-2.19, -4.04, 41.29], [-8.19, -2.87, 40.98], [-9.25, 0.32, 40.18], [-9.02, -1.49, 39.72], [-11.6, -2.11, 39.72], [-10.55, 0.01, 38.52], [-7.96, 0.63, 38.51], [-10.31, -1.8, 38.06], [-2.91, -2.87, 37.25], [-3.25, -6.17, 36.94], [-8.91, -1.69, 36.94], [-7.85, 0.43, 35.57], [-2.2, -4.04, 35.57], [-8.2, -2.86, 35.25], [-9.25, 0.32, 34.47], [-9.0, -1.48, 33.98], [-3.17, -6.39, 34.0], [-2.14, -4.26, 32.8], [-7.92, 0.65, 32.8], [-10.34, -1.81, 32.29], [-2.88, -2.83, 31.69], [-3.29, -6.32, 31.24], [-8.96, -1.58, 31.2], [-9.97, -3.66, 52.72], [-4.31, -8.46, 52.72], [-6.08, 1.39, 52.15], [-11.37, -3.93, 51.66], [-6.86, 2.8, 51.11], [-9.53, 2.1, 51.11], [-12.69, -4.27, 49.95], [-10.04, -3.59, 49.94], [-8.19, 2.45, 49.44], [-5.02, -7.12, 48.68], [-1.14, -1.92, 48.34], [-6.79, 2.56, 48.35], [-9.97, -3.82, 47.0], [-4.3, -8.3, 47.0], [-6.08, 1.39, 46.69], [-11.36, -3.93, 45.88], [-6.9, 2.76, 45.42], [-9.49, 2.14, 45.42], [-12.66, -4.24, 44.22], [-10.07, -3.62, 44.22], [-8.19, 2.45, 43.76], [-5.02, -7.12, 42.96], [-1.13, -1.92, 42.64], [-6.8, 2.56, 42.65], [-9.97, -3.82, 41.29], [-4.3, -8.3, 41.29], [-6.08, 1.39, 40.98], [-11.36, -3.93, 40.18], [-6.9, 2.76, 39.72], [-9.49, 2.14, 39.72], [-12.66, -4.24, 38.52], [-10.07, -3.62, 38.51], [-8.19, 2.45, 38.06], [-5.02, -7.12, 37.25], [-1.13, -1.92, 36.94], [-6.8, 2.56, 36.94], [-9.96, -3.82, 35.58], [-4.31, -8.3, 35.58], [-6.08, 1.39, 35.26], [-11.36, -3.94, 34.48], [-6.88, 2.77, 34.0], [-9.51, 2.12, 33.98], [-8.46, 4.23, 32.82], [-10.04, -3.6, 32.82], [-8.17, 2.44, 32.29], [-5.05, -7.16, 31.74], [-1.09, -2.05, 31.19], [-6.76, 2.69, 31.24], [-3.63, -1.53, 52.72], [-6.43, -2.07, 52.72], [-3.97, -5.0, 52.15], [-5.03, -1.8, 51.66], [-4.75, -3.58, 51.11], [-7.41, -4.28, 51.11], [-6.35, -2.14, 49.95], [-3.7, -1.47, 49.94], [-6.08, -3.93, 49.44], [-7.14, -0.74, 48.68], [-7.49, -4.04, 48.34], [-4.67, -3.82, 48.35], [-3.63, -1.69, 47.0], [-6.42, -1.92, 47.0], [-3.96, -5.0, 46.69], [-5.02, -1.8, 45.88], [-4.79, -3.62, 45.42], [-7.37, -4.24, 45.42], [-6.32, -2.11, 44.22], [-3.73, -1.5, 44.22], [-6.08, -3.93, 43.76], [-7.14, -0.74, 42.96], [-7.47, -4.04, 42.64], [-4.68, -3.82, 42.65], [-3.63, -1.69, 41.29], [-6.42, -1.92, 41.29], [-3.96, -5.0, 40.98], [-5.02, -1.8, 40.18], [-4.79, -3.62, 39.72], [-7.37, -4.24, 39.72], [-6.32, -2.11, 38.52], [-3.73, -1.5, 38.51], [-6.08, -3.93, 38.06], [-7.14, -0.74, 37.25], [-7.47, -4.04, 36.94], [-4.68, -3.82, 36.94], [-3.61, -1.69, 35.58], [-6.43, -1.91, 35.58], [-3.96, -5.0, 35.26], [-5.02, -1.8, 34.49], [-4.76, -3.6, 34.0], [-7.39, -4.26, 33.99], [-6.35, -2.14, 32.82], [-3.7, -1.46, 32.82], [-6.05, -3.93, 32.3], [-7.17, -0.78, 31.7], [-7.43, -4.17, 31.2], [-4.66, -3.67, 31.22], [-5.74, -5.79, 52.72], [-8.54, -6.33, 52.72], [-1.85, -0.74, 52.15], [-7.14, -6.06, 51.66], [-2.64, 0.67, 51.11], [-5.3, -0.03, 51.11], [-8.46, -6.4, 49.95], [-5.81, -5.72, 49.94], [-3.97, 0.32, 49.44], [-9.25, -5.0, 48.68], [-5.37, 0.21, 48.34], [-2.56, 0.44, 48.35], [-5.74, -5.95, 47.0], [-8.53, -6.17, 47.0], [-1.85, -0.74, 46.69], [-7.14, -6.06, 45.88], [-2.67, 0.63, 45.42], [-5.26, 0.01, 45.42], [-8.43, -6.37, 44.22], [-5.84, -5.75, 44.22], [-3.97, 0.32, 43.76], [-9.25, -5.0, 42.96], [-5.36, 0.21, 42.64], [-2.57, 0.44, 42.65], [-5.74, -5.95, 41.29], [-8.53, -6.17, 41.29], [-1.85, -0.74, 40.98], [-7.14, -6.06, 40.18], [-2.67, 0.63, 39.72], [-5.26, 0.01, 39.72], [-8.43, -6.37, 38.52], [-5.84, -5.75, 38.51], [-3.97, 0.32, 38.06], [-9.25, -5.0, 37.25], [-5.36, 0.21, 36.94], [-2.57, 0.44, 36.94], [-5.73, -5.95, 35.58], [-8.54, -6.17, 35.58], [-1.85, -0.74, 35.24], [-7.14, -6.06, 34.48], [-2.65, 0.66, 33.98], [-5.28, -0.0, 34.0], [-8.47, -6.39, 32.81], [-5.8, -5.72, 32.82], [-3.99, 0.33, 32.3], [-9.22, -4.96, 31.7], [-5.39, 0.07, 31.22], [-2.61, 0.56, 31.21]], "largest_force_eV_per_A": 0.057}, "run_times": ["structure search with the learned potential PET-MAD and D3 (272 atoms): 533 s on 16 vCPUs (Intel Xeon).", "r²SCAN+rVV10 potentials and edges of a bulk crystal in our DFT code, 2 runs (4 to 12 atoms): 5 to 6 s each on 16 vCPUs (AMD EPYC).", "HSE06 band edges of a bulk crystal in our DFT code, 2 runs (4 to 12 atoms): 9 to 13 s each on 16 vCPUs (AMD EPYC).", "r²SCAN+rVV10 relaxation of a slab in our DFT code, 3 runs (80 to 272 atoms): 121 to 3,120 s each on 16 vCPUs (AMD EPYC, Intel Xeon).", "r²SCAN+rVV10 single point of a slab in our DFT code, 3 runs (80 to 272 atoms): 52 to 294 s each on 16 vCPUs (AMD EPYC, Intel Xeon)."]}